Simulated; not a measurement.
{"subject": "The ideal tensile strength of the Σ9 (114)[1-10] symmetric tilt boundary of W (bcc), with B as an interstitial", "series": ["Tensile strength of the Σ9 (114)[1-10] symmetric tilt boundary of W (bcc) with guests, at 4.7 atoms per nm²", "Tensile strength of grain boundaries of W (bcc) with B"], "method": "Plane-wave PAW DFT in VASP 6.6.1 (our patched build, which its runs name), at 0 K, without vibrations or spin–orbit coupling. A periodic bicrystal is stretched along its boundaries' normal, with its width held at the bulk's and no shear strain, and its atoms are relaxed at each step. The strength is the highest normal stress on that path. r²SCAN, PBEsol and RPBE each have a path of their own, on their own lattice and with their own random shaking. The cell is too small for a crack or a dislocation to start locally, so this is an ideal strength, far above a real one. The cell has 34 sites, is 4.5 Å across at its narrowest, and has two equivalent boundaries about 13 Å apart. Their starting form was proposed by a search on potentials, relaxed by DFT in our DFT code, and scaled to VASP's lattice. Strains count from that clean cell's height. Each boundary has one B atom for every 0.21 nm², started at the site that was lowest for it in a wider cell, though another may be lower at this coverage. Whether so much would gather there isn't tested. A large guest's path starts compressed, and that of a small one on a site may start stretched. The clean boundary is pulled in the same cell, which may be wider than its smallest repeat, and so weaker. The steps are of 3% strain, until the stress has fallen by a fifth, or for three steps after its highest. Two more, of 1.5% and 0.75%, then start from the highest point so far. Each step's start is shaken by 0.02 Å, and relaxed without symmetry, by an optimiser of ours, to 0.008 eV/Å, or until its stress is 30% under the highest. So a stress that is marked as not fully relaxed shows only where we stopped, and might have fallen to nothing. No test for saddles follows, and the highest point usually lies slightly past an instability. The datasets are B and W_sv, the cutoff is 450 eV, and the Gaussian smearing is 0.15 eV. The bicrystal's mesh is 7×6×1. Stresses are corrected for the basis's own (Pulay) stress, which was found from the bulk's energies, and is +0.1 GPa in r²SCAN. The k-points that are listed for the lattice's runs are counted before the crystal's symmetry reduced them. The paths have no spin. r²SCAN's highest point is also solved from a start with parallel moments on its transition metals, though a rough first run in PBEsol can remove weak ones.", "known_errors": "In our tests, other shaking and a finer k-mesh changed 15 strengths of six boundaries by a median 2%, but one by over 10% (Cu with Bi), and moved Cu's stresses before the peak by up to 9% of its strength, and Al's by about 5%. Merely rerunning an Ir boundary that rearranges changed its strength by up to 12%. Doubling the cell's narrow side lowered the strength of Mo's Σ5 (310) by 11%, and made the Σ3 (111) of Mo and W give way sooner too, but didn't change that of NiAl's Σ5 (310). A second code, our DFT code, with the unstretched cell's height and shear relaxed, gave seven r²SCAN strengths from 5% lower to 0.5% higher. ", "lab_check": "This sort passed its lab check, of the sign of a guest's effect in metals, but with no margin. By the median of two or three boundaries, r²SCAN had the right sign for 36 of 37 pairs of guest and metal that mechanical tests find embrittled, and for 4 of 6 that they find strengthened. Three of those six changes are within 2% of zero, and it wrongly has Th weaken Ir by about 30%. Two more pairs had too few values. Most of the measurements are loose, and the strengths' sizes are unchecked.", "the_clean_boundary": {"strain_percent_and_stress_GPa": {"r²SCAN": [[0.0, 0.0], [3.0, 11.7], [6.0, 21.3], [9.0, 28.8], [12.0, 33.5], [13.5, 34.2], [14.25, 20.6, "not fully relaxed"], [15.0, 21.8, "not fully relaxed"]], "PBEsol": [[0.0, 0.2], [3.0, 12.0], [6.0, 21.7], [9.0, 29.3], [12.0, 34.3], [13.5, 35.6], [14.25, 35.9], [15.0, 23.0, "not fully relaxed"]], "RPBE": [[0.0, -0.3], [3.0, 10.6], [6.0, 19.4], [9.0, 26.2], [12.0, 30.5], [13.5, 31.2], [14.25, 21.0, "not fully relaxed"], [15.0, 21.0, "not fully relaxed"]]}, "strength_GPa": {"r²SCAN": 34.2, "PBEsol": 35.9, "RPBE": 31.2}, "r²SCAN_at_the_highest_stress": {"mean_sideways_stress_GPa": 18.7, "shear_stress_on_the_plane_GPa": 0.0}, "r²SCAN_structures": {"most_stretched_bond": {"atoms": "W–W", "length_A": {"at_0_percent": 3.18, "at_the_highest_stress": 4.12}, "its_nearer_atom_from_a_boundary_A": 0.4}, "roomiest_hole": {"at_0_percent": {"radius_to_the_nearest_nucleus_A": 2.2, "that_atom's_first_distance_from_a_boundary_A": 2}, "at_the_highest_stress": {"radius_to_the_nearest_nucleus_A": 2.5, "that_atom's_first_distance_from_a_boundary_A": 3}, "at_15_percent_not_fully_relaxed": {"radius_to_the_nearest_nucleus_A": 2.7, "that_atom's_first_distance_from_a_boundary_A": 3}}, "largest_sideways_slip_between_neighbours_A": {"at_the_highest_stress": 0.4, "at_15_percent_not_fully_relaxed": 0.4}}}, "the_boundary_with_B": {"strain_percent_and_stress_GPa": {"r²SCAN": [[0.0, -4.8], [3.0, 9.5], [6.0, 21.3], [9.0, 30.5], [12.0, 37.1], [15.0, 41.8], [18.0, 45.1], [18.75, 45.7], [19.5, 31.1, "not fully relaxed"], [21.0, 28.7, "not fully relaxed"]], "PBEsol": [[0.0, -5.0], [3.0, 9.3], [6.0, 21.0], [9.0, 30.2], [12.0, 37.0], [15.0, 41.7], [18.0, 45.1], [21.0, 47.3], [21.75, 32.2, "not fully relaxed"], [22.5, 31.8, "not fully relaxed"], [24.0, 32.6, "not fully relaxed"]], "RPBE": [[0.0, -4.5], [3.0, 8.5], [6.0, 19.2], [9.0, 27.5], [12.0, 33.5], [15.0, 37.8], [18.0, 40.7], [21.0, 42.6], [21.75, 29.6, "not fully relaxed"], [22.5, 28.9, "not fully relaxed"], [24.0, 28.6, "not fully relaxed"]]}, "strength_GPa": {"r²SCAN": 45.7, "PBEsol": 47.3, "RPBE": 42.6}, "r²SCAN_at_the_highest_stress": {"mean_sideways_stress_GPa": 26.6, "shear_stress_on_the_plane_GPa": 0.0}, "r²SCAN_structures": {"most_stretched_bond": {"atoms": "W–W", "length_A": {"at_0_percent": 3.12, "at_the_highest_stress": 3.66}, "its_nearer_atom_from_a_boundary_A": 1.5}, "roomiest_hole": {"at_0_percent": {"radius_to_the_nearest_nucleus_A": 1.9, "that_atom's_first_distance_from_a_boundary_A": 4}, "at_the_highest_stress": {"radius_to_the_nearest_nucleus_A": 2.2, "that_atom's_first_distance_from_a_boundary_A": 0}, "at_21_percent_not_fully_relaxed": {"radius_to_the_nearest_nucleus_A": 3.3, "that_atom's_first_distance_from_a_boundary_A": 1}}, "largest_sideways_slip_between_neighbours_A": {"at_the_highest_stress": 0.1, "at_21_percent_not_fully_relaxed": 0.6}}}, "result": {"strength_GPa": {"r²SCAN": 45.7, "PBEsol": 47.3, "RPBE": 42.6}, "change_from_the_clean_boundary_percent": {"r²SCAN": 33.7, "PBEsol": 31.8, "RPBE": 36.6}, "agreement": "The methods span 10% of the highest strength. In r²SCAN, PBEsol and RPBE it's stronger than the clean boundary."}, "structure": {"about": "The bicrystal at its highest stress, relaxed in r²SCAN, in Cartesian Å. Its boundaries began near 0.5 and 0.0 of its height.", "cell": [[4.487, 0.0, 0.0], [-2.244, 4.76, 0.0], [0.0, 0.0, 31.024]], "atoms": ["W -1.11 2.39 0.11", "W 1.13 4.47 0.14", "W 1.13 1.68 1.73", "W -1.11 3.86 2.65", "W 3.38 1.20 3.47", "W 1.13 3.35 4.38", "W 1.13 0.71 5.27", "W -1.11 2.86 6.12", "W 3.37 0.24 6.98", "W 1.13 2.38 7.86", "W -1.11 4.52 8.73", "W 3.37 1.90 9.60", "W 1.13 4.05 10.45", "W 1.13 1.41 11.34", "W -1.11 3.56 12.25", "W 3.37 0.90 13.06", "W 1.13 3.08 13.98", "W 3.37 2.37 15.61", "W 1.14 0.29 15.57", "W 1.13 3.08 17.25", "W 3.38 0.90 18.16", "W -1.11 3.56 18.99", "W 1.14 1.41 19.89", "W 1.13 4.05 20.78", "W 3.38 1.90 21.63", "W -1.11 4.52 22.50", "W 1.14 2.38 23.37", "W 3.38 0.24 24.25", "W -1.11 2.86 25.11", "W 1.14 0.71 25.96", "W 1.13 3.35 26.86", "W 3.38 1.20 27.75", "W -1.11 3.86 28.58", "W 1.14 1.68 29.50", "B 3.38 0.11 15.61", "B -1.11 4.65 0.11"]}, "run_times": ["r²SCAN stresses of the perfect crystal, for its lattice, in VASP (1 atoms): 92 s on 16 vCPUs (Intel Xeon).", "PBEsol stresses of the perfect crystal, for its lattice, in VASP (1 atoms): 43 s on 16 vCPUs (AMD EPYC).", "RPBE stresses of the perfect crystal, for its lattice, in VASP (1 atoms): 62 s on 16 vCPUs (AMD EPYC).", "r²SCAN relaxation in VASP, 18 runs (34 to 36 atoms): 656 to 4,371 s each on 32 vCPUs (AMD EPYC, Intel Xeon).", "r²SCAN single point from other starting moments in VASP, 2 runs (34 to 36 atoms): 1,042 to 1,342 s each on 32 vCPUs (AMD EPYC).", "PBEsol relaxation in VASP, 19 runs (34 to 36 atoms): 312 to 2,453 s each on 32 vCPUs (AMD EPYC, Intel Xeon).", "RPBE relaxation in VASP, 19 runs (34 to 36 atoms): 372 to 2,599 s each on 32 vCPUs (AMD EPYC, Intel Xeon)."]}